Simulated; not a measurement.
{"film": "amorphous In–Sn oxide (In:Sn = 9:1)", "defect": "an oxygen vacancy", "series": "Oxygen vacancies in amorphous In–Sn oxide (In:Sn = 9:1), from site to site", "method": "Plane-wave PAW DFT in our DFT code, at the one k-point (¼, ¼, ¼) and at the film's own fixed lattice. r²SCAN found the structures, with the middle of a smooth cutoff at 330 eV in the searches and then at 540 eV. HSE06, DD-PBE0 and HISS are single points at those structures, at 510 eV. DD-PBE0 has 1/ε∞ = 0.242 of exact exchange, by the film's calculated ε∞, and HISS is a double range-separated hybrid. An even number of electrons was relaxed without spin, and then tested for a lower magnetic state in r²SCAN, but in the hybrids only at saddles with a narrow gap. \"HSE06, relaxed\" is no single point, but has each structure converged again in HSE06. At each charge DFT relaxed starting structures about the site, and for a full shell that stayed there a learned potential proposed more. The lowest form at the site was taken, which needn't be the lowest in the cell. Where hops were searched, it then settled, step by step, into any lower minimum that it reaches with its electrons kept, either over less than 0.2 eV or, if that minimum is no hop away, by a way no higher than its lowest hop. Values are for the settled form unless they say otherwise. A vacancy lies at that O site of the perfect film which is left over when all O are matched to those by the least movement, so it can move while trapped electrons stay on some of the same metals. An ionised one often settles at another site, and its main level then includes that move. Annealing, which wasn't done, would let an ionised one find lower sites and the glass close up further about it, and so raise its levels. Where no other start held two electrons, some moved metals or an O by 1 to 3 Å to make room for them, and how fast such a form arises is unknown. A hop moves an O or H by over 1.5 Å to another site, or changes what an H is bonded to. It keeps any trapped electrons at every minimum and saddle on its way, and in r²SCAN has a barrier back of at least 0.15 eV. Its barrier is r²SCAN's highest saddle over the start, with no zero-point energy or correction for images. Where it has several, those within 0.1 eV of that one were tested too, and some lower ones, as where its prefactor is large. Its rate adds the waiting time over any of them that lengthens the wait by a quarter or more in some method. An untested one may still be the slowest. A rate is along that one way, and counts no time in any minimum but the start. A hop's end may fall further. A single hop may be undone, so these aren't the activation energies of diffusion. Climbing-image nudged elastic bands (NEBs) ran towards the likeliest neighbouring minima. A saddle was sought at each hump, and any that converged was relaxed down both sides, until saddles, or NEBs with no hump, joined the two ends, or a few rounds had run. The lowest hops found are given, with each sort of end in turn. Rates are from harmonic transition-state theory with quantum modes and no thermal expansion, times Skodje and Truhlar's tunnelling factor for a parabolic barrier. A prefactor is one saddle's rate divided by exp(−barrier/kT), so it includes the zero-point energy, which the barrier leaves out. Every method's rate has r²SCAN's prefactor, in which any other mode within 15 cm⁻¹ of zero counts as 15. The modes are the whole cell's, at the lower cutoff. Structures and charges are r²SCAN's. A metal counts as bonded to O and to H within 2.65 and 2.45 Å for In and 2.6 and 2.35 Å for Sn. A bond to O is broken or made if it passes that by 0.15 Å on both sides. Coordinates are in Å from the O, the vacant site, the H or the middle of two H.", "film's_making": "The film is modelled by 6 cubic and periodic cells of 153 atoms, with no surface and no hydrogen of their own. They're fully oxidised (In at +3, Sn at +4), so no cation dopes them, and they have no carriers. A learned potential cooled each from a melt, at 30 K/ps from 1,900 to 700 K, at no pressure. Its cations began mixed at random, and cells so small can't show whether they would separate. 6 more of this film's cells were dropped for beginning to crystallise. r²SCAN relaxed the cells to zero pressure, though a cube keeps a shear stress, mostly of 1 to 2 GPa, and aged them: it put a vacancy (neutral, and +2) or a proton at each O, or a hydride beside each metal atom, relaxed, undid that and relaxed again, and kept forms that were over 0.04 eV lower with no O–O or metal–metal bond. A wider search can still find lower ones. A sputtered or ALD film isn't made so, and its structure may differ.", "known_errors": "A random sample of defects was repeated, across some tens of amorphous oxides of In or Sn with various other cations. At the same structures, 55 r²SCAN barriers differed in VASP by 0.04 eV (root mean square; 5% of their mean). Against the RPA at the same structures, 227 barriers differed by 14% of their mean in r²SCAN, 8% in HSE06, 7% in DD-PBE0 and 18% in HISS (root mean squares). On average r²SCAN's were 7% lower, and HISS's 7% higher. The following tests are of the same methods in amorphous In–Ga–Zn oxides, and not in this film. At 34 sites r²SCAN's search was repeated with twice the effort and another seed. Of their 50 lowest barriers, 37 stayed within 0.05 eV. The rest moved by a median of 24%, and three several-fold, mostly as the defect began in another form. At the full cutoff and with opposite finite differences, 12 hops' r²SCAN prefactors moved by 0.08 of a decade (root mean square; 20%), but the harmonic approximation itself wasn't tested. Converged again in cells eight times as large, in r²SCAN at the lower cutoff, 61 barriers moved by 0.10 eV (root mean square; 12% of their mean), and most where the defect rearranges the film widely. Nine more had saddles whose filled level lay over r²SCAN's conduction edge or within 0.3 eV of it, and at least four of those ionised. Even with their electrons kept at the defect, the nine fell by 25% on average (17% in HSE06 at those structures), and two by over 75%. ", "lab_check": "Nothing that this method gives for defects in this film has been checked against measurements. Against six measured amorphous oxides with Sn or Mg, HSE06's gaps were on average 31% too narrow, and HISS's and DD-PBE0's 12 and 15% off (root mean squares). What follows is of the same method in oxides of In, Ga and Zn alone. We found no measured barrier or rate that is known to be this defect's, so these values are unchecked. Models of films' anneals and transistors' drift that were built on like calculations have missed their tests against measurements.", "cell": {"atoms": "In54 Sn6 O93", "side_Å": 12.55, "film's_density_g/cm³": 6.94}, "site": "cell 5, site 148 (In4), an O that was chosen at random, apart from its cell's others", "charges": [{"charge": "+2", "start": {"vacant_O_site_in_the_perfect_film,_which_isn't_the_chosen_one": {"its_metals_(and_how_many_O_each_has)": "In at 2.14 Å (6 O), In at 2.15 Å (6 O), In at 2.20 Å (5 O)", "Bader_charge_e": -1.3, "electron's_potential_energy_over_the_mean_at_O_eV": 0.65}}, "search": "22 relaxations at neighbouring places, 37 NEBs and 37 saddles", "hops": [{"hop": "the vacancy moves", "saddles_on_the_way": 4, "at_the_highest": "a rearrangement on the way", "film's_change": {"furthest_move": "O by 2.03 Å", "move_over_0.5_Å": "6 O and 3 In", "bonds_broken": "8 In–O and 1 Sn–O", "bonds_made": "8 In–O"}, "saddle": {"its_unstable_mode_moves_most": "O", "moving_O's_metals": "In at 2.19 Å (6 O), In at 2.19 Å (6 O), In at 2.24 Å (6 O)", "atoms_within_3.5_Å_of_the_moving_O_xyz": "O 0.00 0.00 0.00; In 1.88 1.06 0.37; In -1.14 1.14 1.49; In -0.35 -1.59 -1.54; O -0.95 -2.57 0.32; O 0.59 2.42 1.30; In 0.07 -1.99 2.02; O 0.28 -0.11 2.94; O 1.83 1.68 -1.81; O -1.00 0.01 -2.93; In -0.06 1.79 -2.58; O 3.24 -0.28 -0.56; O -2.96 0.05 1.77; O 1.47 -1.58 -2.73", "imaginary_wavenumber_cm⁻¹": 70}, "end": {"metals_about_the_emptied_site": "In4"}, "end_over_the_start_eV": {"r²SCAN": 0.38, "HSE06": 0.46, "DD-PBE0": 0.45, "HISS": 0.53, "HSE06, relaxed": 0.45}, "barrier_eV": {"r²SCAN": 0.75, "HSE06": 0.81, "DD-PBE0": 0.81, "HISS": 0.92, "HSE06, relaxed": 0.81}, "barrier's_range_across_methods": {"eV": 0.17, "percent_of_their_mean": 21}, "zero-point_change_eV": -0.05, "other_saddles_that_slow_it": [{"over_r²SCAN's_highest_eV": {"r²SCAN": -0.01, "HSE06": -0.01, "DD-PBE0": -0.01, "HISS": 0.01}, "imaginary_wavenumber_cm⁻¹": 93, "zero-point_change_eV": -0.04, "prefactor_THz": {"100 °C": 21.0, "250 °C": 19.0, "400 °C": 18.0}}], "rates": {"100 °C": {"prefactor_THz": 25.0, "log10_of_the_rate_per_second": {"r²SCAN": 3.0, "HSE06": 2.1, "DD-PBE0": 2.2, "HISS": 0.5, "HSE06, relaxed": 2.1}, "range_in_decades": 2.5}, "250 °C": {"prefactor_THz": 22.0, "log10_of_the_rate_per_second": {"r²SCAN": 5.8, "HSE06": 5.2, "DD-PBE0": 5.3, "HISS": 4.0, "HSE06, relaxed": 5.2}, "range_in_decades": 1.8}, "400 °C": {"prefactor_THz": 21.0, "log10_of_the_rate_per_second": {"r²SCAN": 7.4, "HSE06": 6.9, "DD-PBE0": 7.0, "HISS": 6.0, "HSE06, relaxed": 6.9}, "range_in_decades": 1.4}}, "notes": ["Its rates count the other saddle given too, while the barrier and the prefactor beside them are those of r²SCAN's highest alone. A height over it is from single points at both saddles, as the search left them, with spin tested only at a narrow gap. Relaxed HSE06 takes HSE06's."]}, {"hop": "the vacancy moves", "saddles_on_the_way": 1, "film's_change": {"furthest_move": "O by 2.28 Å", "move_over_0.5_Å": "6 O and 1 In", "bonds_broken": "7 In–O", "bonds_made": "7 In–O"}, "saddle": {"its_unstable_mode_moves_most": "O", "moving_O's_metals": "In at 2.13 Å (5 O), In at 2.20 Å (6 O), In at 2.28 Å (6 O)", "atoms_within_3.5_Å_of_the_moving_O_xyz": "O 0.00 0.00 0.00; In 1.26 1.18 -1.24; In -1.82 -0.87 0.88; In 1.03 0.50 1.97; O -1.14 0.54 2.42; In -0.42 -2.08 -1.79; O -2.72 0.95 -0.29; O 2.28 1.79 0.59; O 2.52 -0.94 1.36; In -1.76 2.30 0.95; O -0.14 1.31 -2.77; O -0.66 -2.49 1.78; O 2.84 -0.24 -1.56; O -2.28 -2.24 -0.65; O 1.29 -2.93 -0.95; In -2.16 1.21 -2.40", "imaginary_wavenumber_cm⁻¹": 110}, "end": {"metals_about_the_emptied_site": "In4"}, "end_over_the_start_eV": {"r²SCAN": 0.75, "HSE06": 0.97, "DD-PBE0": 0.95, "HISS": 1.21, "HSE06, relaxed": 0.96}, "barrier_eV": {"r²SCAN": 0.94, "HSE06": 1.23, "DD-PBE0": 1.21, "HISS": 1.56, "HSE06, relaxed": 1.23}, "barrier's_range_across_methods": {"eV": 0.62, "percent_of_their_mean": 50}, "zero-point_change_eV": -0.08, "rates": {"100 °C": {"prefactor_THz": 9.8, "log10_of_the_rate_per_second": {"r²SCAN": 0.3, "HSE06": -3.6, "DD-PBE0": -3.4, "HISS": -8.1, "HSE06, relaxed": -3.6}, "range_in_decades": 8.4}, "250 °C": {"prefactor_THz": 6.9, "log10_of_the_rate_per_second": {"r²SCAN": 3.8, "HSE06": 1.0, "DD-PBE0": 1.1, "HISS": -2.2, "HSE06, relaxed": 1.0}, "range_in_decades": 6.0}, "400 °C": {"prefactor_THz": 5.9, "log10_of_the_rate_per_second": {"r²SCAN": 5.7, "HSE06": 3.6, "DD-PBE0": 3.7, "HISS": 1.1, "HSE06, relaxed": 3.6}, "range_in_decades": 4.6}}}, {"hop": "the vacancy moves", "saddles_on_the_way": 4, "film's_change": {"furthest_move": "O by 2.78 Å", "move_over_0.5_Å": "5 O and 2 In", "bonds_broken": "10 In–O", "bonds_made": "10 In–O"}, "saddle": {"its_unstable_mode_moves_most": "O", "moving_O's_metals": "In at 2.10 Å (5 O), In at 2.13 Å (5 O), In at 2.14 Å (5 O)", "atoms_within_3.5_Å_of_the_moving_O_xyz": "O 0.00 0.00 0.00; In 0.55 -2.02 -0.03; In 1.79 0.77 0.85; In -1.49 1.32 -0.79; O 0.71 2.52 0.66; O -2.71 -0.32 0.21; O 2.50 -1.25 0.35; In -1.88 0.69 2.29; O -1.30 -2.68 -0.76; O 2.89 1.14 -1.00; O -0.34 2.54 -2.10; O -2.19 2.30 0.96; O 1.26 -2.33 -2.04; O -0.10 -3.11 1.61", "imaginary_wavenumber_cm⁻¹": 91}, "end": {"metals_about_the_emptied_site": "In4"}, "end_over_the_start_eV": {"r²SCAN": 0.96, "HSE06": 1.05, "DD-PBE0": 1.04, "HISS": 1.17, "HSE06, relaxed": 1.04}, "barrier_eV": {"r²SCAN": 1.13, "HSE06": 1.2, "DD-PBE0": 1.19, "HISS": 1.28, "HSE06, relaxed": 1.19}, "barrier's_range_across_methods": {"eV": 0.15, "percent_of_their_mean": 12}, "zero-point_change_eV": -0.02, "rates": {"100 °C": {"prefactor_THz": 3.1, "log10_of_the_rate_per_second": {"r²SCAN": -2.8, "HSE06": -3.7, "DD-PBE0": -3.6, "HISS": -4.8, "HSE06, relaxed": -3.6}, "range_in_decades": 2.0}, "250 °C": {"prefactor_THz": 2.9, "log10_of_the_rate_per_second": {"r²SCAN": 1.6, "HSE06": 0.9, "DD-PBE0": 1.0, "HISS": 0.2, "HSE06, relaxed": 1.0}, "range_in_decades": 1.4}, "400 °C": {"prefactor_THz": 2.8, "log10_of_the_rate_per_second": {"r²SCAN": 4.0, "HSE06": 3.5, "DD-PBE0": 3.5, "HISS": 2.9, "HSE06, relaxed": 3.5}, "range_in_decades": 1.1}}}]}, {"charge": "0", "start": {"vacant_O_site_in_the_perfect_film": {"its_metals_(and_how_many_O_each_has)": "In at 2.13 Å (6 O), In at 2.17 Å (6 O), In at 2.21 Å (6 O), In at 2.31 Å (6 O)", "Bader_charge_e": -1.28, "electron's_potential_energy_over_the_mean_at_O_eV": -0.13}, "trapped_electrons": {"of_the_highest_filled_level": "In with 4 O has 19% (and gains 0.68 e), In with 5 O has 13% (and gains 0.44 e)", "closest_of_those_metals": "In–In at 2.89 Å, against 3.88 in the perfect film"}}, "search": "15 relaxations at neighbouring places, 5 NEBs and 7 saddles", "ionising": "It can give electrons to the conduction band. In r²SCAN the lowest such way found has its top 0.05 eV over the start. That is only an upper bound, and has no rate, since the band lies well over its true edge at this k-point.", "hops": "None with a converged saddle and its electrons trapped all the way was found within about 3.5 eV, which doesn't show that there is none.", "notes": ["The search went on past any minimum in which its electrons stayed on the same two metals, or in the same lone pair of a Sn, Sb or Ge, and counted that as its own site."]}], "note_on_the_runs": "A run of rough relaxations has up to four, with the time of all and the steps of the longest.", "run_times": ["rough r²SCAN relaxations of a search, in our DFT code, 11 runs (152 atoms): 242 to 1,027 s each on 4 vCPUs (AMD EPYC, Intel Xeon).", "rough r²SCAN bands, with their saddles and descents, in our DFT code, 42 runs (152 atoms): 116 to 2,246 s each on 4 vCPUs (AMD EPYC, Intel Xeon).", "r²SCAN saddle search and single point, in our DFT code, 4 runs (152 atoms): 186 to 748 s each on 8 vCPUs (AMD EPYC, Intel Xeon).", "single points in HSE06, DD-PBE0, HISS, with the search for lower states, in our DFT code, 4 runs (152 atoms): 781 to 1,931 s each on 16 vCPUs (AMD EPYC, Intel Xeon).", "HSE06 saddle search and single point, in our DFT code, 3 runs (152 atoms): 1,057 to 1,357 s each on 16 vCPUs (Intel Xeon).", "r²SCAN relaxation and single point, in our DFT code, 3 runs (152 atoms): 234 to 1,316 s each on 8 vCPUs (AMD EPYC, Intel Xeon).", "single points in HSE06, DD-PBE0, HISS, with the search for lower states, in our DFT code, 2 runs (152 atoms): 35 to 41 s each on one H100.", "HSE06 relaxation and single point, in our DFT code, 2 runs (152 atoms): 615 to 1,349 s each on 16 vCPUs (AMD EPYC, Intel Xeon).", "the whole cell's rough r²SCAN force constants, by finite differences, in our DFT code, 4 runs (152 atoms): 2,890 to 6,854 s each on 16 vCPUs (AMD EPYC).", "HSE06 relaxation and single point, in our DFT code (152 atoms): 20 s on one H100.", "the whole cell's rough r²SCAN force constants, by finite differences, in our DFT code, 2 runs (152 atoms): 166 to 192 s each on one H100.", "single points in r²SCAN, HSE06, DD-PBE0, HISS, with the search for lower states, in our DFT code, 3 runs (152 atoms): 36 to 50 s each on one H100."]}